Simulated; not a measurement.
{"formula": "Fr2CdH4", "space_group": "Pnma", "property": "Bader charges", "method": {"name": "r²SCAN, with Bader's analysis of the density", "program": "our DFT code", "known_error": "In our tests on over 100 crystals, our DFT code's and VASP's mean charges of an element differed by 0.01 e in the median, and by about 0.3 e at most, in perchlorates, where our DFT code's match a calculation with all the electrons."}, "notes": ["A Bader charge is not an oxidation state: in a salt it's usually smaller, and in an alloy it also counts how the atoms share the space.", "Our own script averages the atoms' charges, and gives any maximum of the density on a bond between two like atoms of a non-metal or metalloid to those atoms.", "The values leave out spin–orbit coupling.", "The remaining notes are on the crystal's structure and ground state.", "Nearly all the compounds of Fr from which the hull is built are copies of like elements' compounds, so a missing competing phase is likelier than usual.", "The gap in r²SCAN is typically 20 to 30% too narrow, by our tests."], "values": {"mean_charges_e": {"Fr": 0.8, "Cd": 0.5, "H": -0.53}, "mean_basin_volumes_Å3": {"Fr": 44.9, "Cd": 24.6, "H": 14.9}}, "structure": {"cell": {"a": 8.944, "b": 6.641, "c": 11.708}, "sites": [["Fr", "4c", 0.0155, 0.25, 0.1891], ["Fr", "4c", 0.3362, 0.25, 0.907], ["Cd", "4c", 0.259, 0.25, 0.5833], ["H", "4c", 0.1928, 0.25, 0.4342], ["H", "4c", 0.463, 0.25, 0.5932], ["H", "8d", 0.1837, 0.0237, 0.6525]], "relaxed_in": "r²SCAN", "starting_structure": "a guess, made by putting other elements into another crystal's structure, with its cell estimated from like compounds, by learned potentials and a fit to DFT's volumes"}, "ground_state": {"method": "r²SCAN", "program": "our DFT code", "energy_above_hull_meV_per_atom": 0, "magnetic_order": "none"}, "run_times": {"this_property": ["Our DFT code, r²SCAN single point with Bader charges (28 atoms, 72 k-points): 28 s on 16 vCPUs (Intel Xeon)."]}}